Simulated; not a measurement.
{"property": "ideal hydrostatic tensile strength", "host": "InAs", "host_structure": "zinc-blende", "load": "hydrostatic tension", "series": ["Ideal strengths of zinc-blende InAs", "The ideal strength of crystals in hydrostatic tension"], "definition": "The crystal is expanded, with its atoms relaxed and its shape set so that the stress is the same in every direction. The strain is the mean linear one. The x axis is along [1 0 0]. The ideal strength is the first peak of the true stress against the engineering strain, along a path that keeps the cell's periodicity and the symmetry that the load leaves. It is an upper bound for a crystal with no defects, and real ones usually fail far below it.", "method": "r²SCAN, PBEsol and RPBE each relaxed the crystal and followed its own path, in VASP 6.6.1 (a patched build), in a cell of 2 atoms with 4,096 k-points and Gaussian smearing of 0.1 eV. All values are from plane waves to 600 eV and the PAW datasets In_d_GW and As_d. Stresses were corrected for the basis's Pulay stress. An optimiser of ours relaxed whatever the load's symmetry leaves free, until what was left should change the stress by about 1% or 0.02 GPa, though a point, even the peak, can be some 6% high where the crystal is about to give way. A fall of under 2% or 0.03 GPa isn't counted as a peak. The peak is the highest calculated point, so its strain can be off by half a step, and its stress can be about 2% low. HSE06 is a single point at r²SCAN's peak, on 125 k-points. Its stress is the slope of its energy along that path, with r²SCAN's change to the finer mesh added, so it only estimates its own peak. The runs had no spin, and at the highest stress a start from parallel moments found no lower state. r²SCAN's path was tested near its highest stress, and further back if it was unstable there. The test took the phonons by finite displacements (Phonopy), at the 16 wavevectors of a supercell of 32 atoms with 27 k-points, and long waves in every direction from the elastic constants under that stress. It misses instabilities at other wavevectors, and any that has healed by that strain. Wavevectors are in the conventional cell's reciprocal vectors. Gaps are those on the k-mesh. There is no spin–orbit coupling, zero-point motion or temperature.", "known_errors": "Values of this sort haven't been checked against measurements. In a sample of cases, a finer k-mesh with less smearing moved most peaks by under 1%, but several metals' by up to 7%. Where a curve pauses, the mesh can also decide whether that pause counts as the first peak, and so change the value severalfold. Single points in a second code, our DFT code, on the same structures gave most peak stresses within 2%, and all over 1 GPa within 6%. Where PBEsol's peak was estimated in the same way as HSE06's, as a test, it missed that functional's own by 1% at the median, but by over 10% in a few cases.", "peak_stress_GPa": {"r2SCAN": 8.71, "PBEsol": 8.39, "RPBE": 6.39, "HSE06": 8.79}, "agreement": "The methods span 2.4 GPa, or 30% of their mean size.", "strain_at_the_peak_percent": {"r2SCAN": 14.0, "PBEsol": 14.0, "RPBE": 14.0}, "how_the_path_ends": {"r2SCAN, PBEsol and RPBE": "The stress passes through a smooth peak."}, "earlier_instability": "In r²SCAN no tested phonon or long wave is clearly unstable at a strain of 12.0%, where the stress is 99% of its highest.", "peak_stress_over_three_times_the_bulk_modulus_r2SCAN": 0.051, "unstrained_crystal": {"space_group": "F-43m (216)", "conventional_cell_to_which_the_indices_refer": {"r2SCAN": {"a_ang": 6.11}, "PBEsol": {"a_ang": 6.086}, "RPBE": {"a_ang": 6.255}}, "three_times_the_bulk_modulus_from_the_elastic_constants_r2SCAN_GPa": 172, "the_same_from_a_parabola_through_the_path's_first_three_points_r2SCAN_GPa": 171, "structure_r2SCAN": {"cell_ang": [[0.0, 3.055, 3.055], [3.055, 0.0, 3.055], [3.055, 3.055, 0.0]], "atoms_ang": ["In 0.000 0.000 0.000", "As 1.528 1.528 1.528"]}}, "path_r2SCAN": {"columns": ["strain_percent", "stress_GPa", "energy_meV_per_atom", "volume_change_percent", "the_In–As_bond_that_stretches_most_ang", "gap_eV"], "rows": ["0.0 | 0.01 | 0.0 | 0.0 | 2.646 | 0.0", "0.8 | 1.3 | 2.9 | 2.4 | 2.667 | 0.0", "2.0 | 2.98 | 17.1 | 6.1 | 2.699 | 0.0", "4.0 | 5.12 | 63.7 | 12.5 | 2.752 | 0.0", "6.0 | 6.62 | 133.5 | 19.1 | 2.804 | 0.0", "8.0 | 7.64 | 221.1 | 26.0 | 2.857 | 0.0", "10.0 | 8.27 | 322.4 | 33.1 | 2.91 | 0.0", "12.0 | 8.6 | 433.6 | 40.5 | 2.963 | 0.0", "14.0 | 8.71 | 551.7 | 48.2 | 3.016 | 0.0", "16.0 | 8.65 | 674.4 | 56.1 | 3.069 | 0.0", "18.0 | 8.47 | 799.7 | 64.3 | 3.122 | 0.0"]}, "tests_of_stability_r2SCAN": {"columns": ["strain_percent", "lowest_phonon", "stiffness_of_the_softest_long_wave_GPa"], "rows": ["12.0 | 1.51 THz at q = (0, 0.5, -0.5) | 13.2"]}, "path_PBEsol_strain_percent_and_stress_GPa": "0.0 -0.01; 0.8 1.25; 2.0 2.87; 4.0 4.94; 6.0 6.39; 8.0 7.37; 10.0 7.96; 12.0 8.29; 14.0 8.39; 16.0 8.34; 18.0 8.17", "path_RPBE_strain_percent_and_stress_GPa": "0.0 0.0; 0.8 0.97; 2.0 2.23; 4.0 3.83; 6.0 4.95; 8.0 5.67; 10.0 6.11; 12.0 6.33; 14.0 6.39; 16.0 6.33; 18.0 6.17", "at_the_highest_stress_r2SCAN": {"space_group": "F-43m (216)", "stresses_xx_yy_zz_yz_xz_xy_GPa_tension_positive": [8.71, 8.71, 8.71, 0.0, 0.0, 0.0], "bonds_in_the_cell_with_their_lengths_unstrained_and_here_ang": ["4 In–As: 2.65 to 3.02"], "structure": {"cell_ang": [[0.0, 3.483, 3.483], [3.483, 0.0, 3.483], [3.483, 3.483, 0.0]], "atoms_ang": ["In 0.000 0.000 0.000", "As 1.741 1.741 1.741"]}}, "gaps_there_on_HSE06's_mesh_eV": {"HSE06": 0.0, "r2SCAN": 0.0}, "run_times": ["r²SCAN relaxation of the crystal, in VASP (2 atoms): 173 s on 16 vCPUs (AMD EPYC).", "r²SCAN relaxations along the path, in VASP (2 atoms): 487 s on 16 vCPUs (AMD EPYC).", "r²SCAN single point at the peak, and a trial of moments, in VASP (2 atoms): 154 s on 16 vCPUs (AMD EPYC).", "HSE06 single point at the peak, in VASP (2 atoms): 675 s on 32 vCPUs (Intel Xeon).", "r²SCAN single point at the peak, in VASP (2 atoms): 17 s on 16 vCPUs (Intel Xeon).", "r²SCAN phonons and stiffness of the unstrained crystal, in VASP (32 atoms): 4,674 s on 32 vCPUs (AMD EPYC).", "r²SCAN phonons and stiffness of the strained crystal, in VASP (32 atoms): 2,631 s on 32 vCPUs (AMD EPYC).", "PBEsol relaxation of the crystal, in VASP (2 atoms): 38 s on 16 vCPUs (AMD EPYC).", "PBEsol relaxations along the path, in VASP (2 atoms): 230 s on 16 vCPUs (AMD EPYC).", "RPBE relaxation of the crystal, in VASP (2 atoms): 62 s on 16 vCPUs (AMD EPYC).", "RPBE relaxations along the path, in VASP (2 atoms): 200 s on 16 vCPUs (AMD EPYC)."]}